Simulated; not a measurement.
{"film": "amorphous Ga–Zn oxide (Ga:Zn = 1:5)", "defect": "one added O", "series": "Added O atoms in amorphous Ga–Zn oxide (Ga:Zn = 1:5), from site to site", "method": "Plane-wave PAW DFT in our DFT code, at the one k-point (¼, ¼, ¼) and at the film's own fixed lattice. r²SCAN found the structures, with the middle of a smooth cutoff at 330 eV in the searches and then at 540 eV. HSE06, DD-PBE0 and HISS are single points at those structures, at 510 eV. DD-PBE0 has 1/ε∞ = 0.288 of exact exchange, by the film's calculated ε∞, and HISS is a double range-separated hybrid. An even number of electrons was relaxed without spin, and then tested for a lower magnetic state in r²SCAN, but in the hybrids only at a peroxide's saddles with a narrow gap. \"HSE06, relaxed\" is no single point, but has each structure converged again in HSE06. At each charge DFT relaxed starting structures about the site. Where a first round of those gave a form of the wanted sort, with an even number of electrons, a learned potential proposed more. The lowest form of that sort was taken, which needn't be the lowest in the cell. Where hops were searched, it then settled, step by step, into any lower minimum that it reaches with its charge kept, either over less than 0.2 eV or, if that minimum is no hop away, by a way no higher than its lowest hop. The film wasn't annealed about it. At −2 the added O is an oxide ion like the rest, and is taken to be the one that is left over when all O are matched to the perfect film's sites by the least movement. At 0 two O are bonded, as a peroxide. The first starts lay within about 3.5 Å of the chosen O, and were followed wherever they relaxed to. The charge −1, which has one hole within 4.2 Å of the added O, was searched from their forms. A single hole counts as trapped if two atoms have at least 0.45 of its spin in r²SCAN, by Hirshfeld's moments. r²SCAN tends to spread a hole, and to distort the film too little about it. It may find none where a hybrid would, and the hybrids' single points may bind one too weakly. That, or a missed form, would make the correlation energy U too low. So a hole was also relaxed in HSE06 directly, with the metals pushed back from one O near the defect, and the spin set there. It began from r²SCAN's lowest minimum, or from the form with no hole, and r²SCAN's starts may include its result. In \"HSE06, relaxed\", levels and comparisons between sites take the lower of the two forms, unless that hole went over 4.2 Å away. Where it's over 0.1 eV the lower, those comparisons leave out the other methods' values that involve this charge, as a film's means always do. They leave out those values in every method where HSE06's hole didn't stay at the defect, and r²SCAN's lies over 0.2 eV above one that spread or went elsewhere. A hop moves the defect by over 1.5 Å, or changes which anions are bonded to each other. It keeps its charge all the way, and in r²SCAN has a barrier back of at least 0.15 eV. Ways on which the charge leaves for a band weren't aimed at, and don't count. An oxide ion often moves by pushing on the next, so any O within 3 Å of it may make that move. But where the spare's own place moves no more than 1.5 Å, it's called a rearrangement, and isn't ranked among the ion's hops. A peroxide's paths were searched without spin, so a lower one on which its two holes part would be missed. A hop's barrier is r²SCAN's highest saddle over the start, with no zero-point energy or correction for images. Where it has several, those within 0.1 eV of that one were tested too, and some lower ones, as where its prefactor is large. So was every saddle at which a peroxide's bond is over 1.6 Å long, or shared with a third O, as the hybrids raise those. Its rate adds the waiting time over any of them that lengthens the wait by a quarter or more in some method. An untested one may still be the slowest. A rate is along that one way, and counts no time in any minimum but the start. A hop's end may fall further. A single hop may be undone, so these aren't the activation energies of diffusion. Climbing-image nudged elastic bands (NEBs) ran towards the likeliest neighbouring minima. A saddle was sought at each hump, and any that converged was relaxed down both sides, until saddles, or NEBs with no hump, joined the two ends, or a few rounds had run. The lowest hops found are given, with each sort of end in turn. Rates are from harmonic transition-state theory with quantum modes and no thermal expansion, times Skodje and Truhlar's tunnelling factor for a parabolic barrier. A prefactor is one saddle's rate divided by exp(−barrier/kT), so it includes the zero-point energy, which the barrier leaves out. Every method's rate has r²SCAN's prefactor, in which any other mode within 15 cm⁻¹ of zero counts as 15. The modes are the whole cell's, at the lower cutoff. Structures and charges are r²SCAN's. A way that was still unjoined after a few rounds of NEBs was dropped, unless those put it under every joined hop, in which case more were run. In, Ga and Zn count as bonded to O, F or N within 2.65, 2.35 and 2.5 Å, and to Cl within 0.35 more. Two anions are bonded within 2.1 Å, or 2.3 with Cl. A metal's count of O leaves out an added O₂. Its bond to O is broken or made if it passes that length by 0.15 Å on both sides.", "film's_making": "The film is modelled by 7 cubic, periodic and stoichiometric cells of 150 atoms, with no surface and no hydrogen of their own. A learned potential cooled each from a melt, at 30 K/ps from 1,900 to 700 K, at no pressure. Most compositions were cooled more slowly, but those like this one then tend to crystallise. 1 more of this film's cells was dropped for beginning to crystallise. r²SCAN relaxed the cells to zero pressure, though a cube keeps a shear stress of about 1 GPa, and aged them: it put a vacancy (neutral, and +2) or a proton at each O, or a hydride beside each metal atom, relaxed, undid that and relaxed again, and kept any form that was over 0.04 eV lower with no O–O or metal–metal bond. A wider search can still find lower ones. A sputtered or ALD film isn't made so, and its structure may differ.", "known_errors": "At 14 sites of seven such defects in two compositions, r²SCAN's search was repeated with about twice the starts and paths. Two, of F and Cl in an O's place, found lower starts and hadn't ended. Of the others' 14 lowest barriers, eight stayed within 0.05 eV, and six fell, by 3 to 23%, so a lower hop is often missed. Converged again in cells four times as large, in r²SCAN at the lower cutoff, 13 barriers moved by 0.06 eV (root mean square; 4% of their mean), and one of them by about 20%. Another, which moves 26 atoms, didn't converge there. At the same structures, 94 r²SCAN barriers, none of them O₂'s, differed in VASP by 0.05 eV (root mean square; 4% of their mean), and the oxide ion's by 9%. Against the RPA at the same structures, 131 barriers of F, Cl, N₂ and the oxide ion differed by 8% in r²SCAN, 4% in HSE06, 5% in DD-PBE0 and 14% in HISS (root mean squares, over their mean of 1.3 eV). But 31 of a peroxide were on average 5% under the RPA's in r²SCAN, and 28% over it in HSE06, 33% in DD-PBE0 and 55% in HISS. These defects' prefactors weren't tested, and nor was the harmonic approximation.", "lab_check": "We know of no measured barrier or rate that is surely this defect's, so these values are unchecked.", "cell": {"atoms": "Ga12 Zn60 O78", "side_Å": 12.29, "film's_density_g/cm³": 5.27}, "site": "cell 7, site 131, an O that was chosen at random, apart from its cell's others", "charges": [{"charge": "−2", "start": {"it_is": "an oxide ion", "its_anions": [{"atom": "O", "its_metals_(and_how_many_O_each_has)": "Ga at 1.95 Å (5 O), Zn at 1.97 Å (4 O), Ga at 2.00 Å (5 O), Zn at 2.07 Å (4 O)", "Bader_charge_e": -1.33}]}, "other_charges'_lowest_forms,_with_electrons_at_the_conduction_edge": {"0": {"away_Å": 2.5, "over_this_start,_with_that_move_but_no_barrier_eV": {"r²SCAN": 1.77, "HSE06": 2.24, "DD-PBE0": 3.17, "HISS": 3.14, "HSE06, relaxed": 2.26}}, "−1": {"away_Å": 0.1, "over_this_start,_with_that_move_but_no_barrier_eV": {"HSE06, relaxed": 1.77}}}, "search": "22 relaxations at neighbouring places, 21 NEBs and 21 saddles, some of which may be the same", "hops": [{"hop": "the spare oxide ion moves on", "the_spare's_place_moves,_whichever_O_takes_it,_by_Å": 1.58, "saddles_on_the_way": 2, "film's_change": {"furthest_move": "O by 1.58 Å", "move_over_0.5_Å": "4 O, 4 Zn and 1 Ga", "bonds_broken": "2 Ga–O and 6 Zn–O", "bonds_made": "1 Ga–O and 5 Zn–O"}, "saddle": {"its_unstable_mode_moves_most": "Zn", "moving_O's_metals": "Ga at 1.89 Å (5 O), Zn at 1.91 Å (4 O), Ga at 2.05 Å (5 O)", "atoms_within_3.5_Å_of_the_moving_O_xyz": "O 0.00 0.00 0.00; Ga 0.97 -1.35 0.89; Zn -1.83 -0.38 -0.39; Ga -0.43 1.96 0.43; O 1.37 2.07 -0.52; O -2.04 1.63 -0.32; Zn 1.04 0.97 -2.28; O 0.33 -0.83 2.59; O 2.62 -0.47 0.66; O 0.47 -2.81 -0.28; Zn -1.54 -0.72 2.53; O -2.53 -1.45 1.13; Ga 2.80 1.37 0.44; O -0.69 2.05 2.31; O -2.33 -0.51 -2.24; O -0.46 1.90 -2.76", "imaginary_wavenumber_cm⁻¹": 77}, "end": {"it_is": "an oxide ion", "its_anions": [{"atom": "O", "its_metals_(and_how_many_O_each_has)": "Ga at 1.88 Å (5 O), Zn at 1.88 Å (4 O), Zn at 1.91 Å (4 O)", "Bader_charge_e": -1.31}]}, "end_over_the_start_eV": {"r²SCAN": 0.32, "HSE06": 0.38, "DD-PBE0": 0.39, "HISS": 0.36, "HSE06, relaxed": 0.39}, "barrier_eV": {"r²SCAN": 0.78, "HSE06": 0.87, "DD-PBE0": 0.88, "HISS": 0.89, "HSE06, relaxed": 0.88}, "barrier's_range_across_methods": {"eV": 0.11, "percent_of_their_mean": 13}, "zero-point_change_eV": -0.01, "rates": {"100 °C": {"prefactor_THz": 0.77, "log10_of_the_rate_per_second": {"r²SCAN": 1.3, "HSE06": 0.1, "DD-PBE0": -0.1, "HISS": -0.1, "HSE06, relaxed": 0.0}, "range_in_decades": 1.5}, "250 °C": {"prefactor_THz": 0.77, "log10_of_the_rate_per_second": {"r²SCAN": 4.4, "HSE06": 3.5, "DD-PBE0": 3.4, "HISS": 3.3, "HSE06, relaxed": 3.4}, "range_in_decades": 1.0}, "400 °C": {"prefactor_THz": 0.77, "log10_of_the_rate_per_second": {"r²SCAN": 6.0, "HSE06": 5.4, "DD-PBE0": 5.3, "HISS": 5.2, "HSE06, relaxed": 5.3}, "range_in_decades": 0.8}}}, {"hop": "the spare oxide ion moves on", "the_spare's_place_moves,_whichever_O_takes_it,_by_Å": 2.42, "saddles_on_the_way": 3, "film's_change": {"furthest_move": "O by 2.42 Å", "move_over_0.5_Å": "5 O and 1 Ga", "bonds_broken": "2 Ga–O and 2 Zn–O", "bonds_made": "3 Zn–O"}, "saddle": {"its_unstable_mode_moves_most": "O", "moving_O's_metals": "Zn at 1.91 Å (4 O), Zn at 1.91 Å (4 O), Zn at 1.92 Å (4 O)", "atoms_within_3.5_Å_of_the_moving_O_xyz": "O 0.00 0.00 0.00; Zn 0.59 -1.34 -1.22; Zn 0.75 -0.96 1.48; Zn -1.19 1.43 -0.47; O 0.26 2.17 -1.64; O 0.71 -2.61 0.42; Ga 0.02 1.75 2.30; Ga 1.60 2.42 -0.46; Zn -2.63 -1.28 -0.30; O -1.45 2.20 1.31; O 0.37 0.08 3.00; O -2.82 0.55 -1.07; O 0.24 -0.52 -3.01; O 1.56 2.29 1.35; O 2.71 -0.66 1.42; O -1.74 -2.21 -1.75", "imaginary_wavenumber_cm⁻¹": 110}, "end": {"it_is": "an oxide ion", "its_anions": [{"atom": "O", "its_metals_(and_how_many_O_each_has)": "Zn at 1.95 Å (4 O), Zn at 1.95 Å (4 O), Zn at 1.99 Å (5 O), Zn at 2.01 Å (5 O)", "Bader_charge_e": -1.3}]}, "end_over_the_start_eV": {"r²SCAN": 0.52, "HSE06": 0.51, "DD-PBE0": 0.48, "HISS": 0.37, "HSE06, relaxed": 0.51}, "barrier_eV": {"r²SCAN": 0.81, "HSE06": 0.82, "DD-PBE0": 0.8, "HISS": 0.71, "HSE06, relaxed": 0.83}, "barrier's_range_across_methods": {"eV": 0.12, "percent_of_their_mean": 15}, "zero-point_change_eV": 0.04, "rates": {"100 °C": {"prefactor_THz": 0.13, "log10_of_the_rate_per_second": {"r²SCAN": 0.2, "HSE06": 0.0, "DD-PBE0": 0.4, "HISS": 1.5, "HSE06, relaxed": -0.1}, "range_in_decades": 1.6}, "250 °C": {"prefactor_THz": 0.16, "log10_of_the_rate_per_second": {"r²SCAN": 3.4, "HSE06": 3.3, "DD-PBE0": 3.5, "HISS": 4.4, "HSE06, relaxed": 3.2}, "range_in_decades": 1.2}, "400 °C": {"prefactor_THz": 0.18, "log10_of_the_rate_per_second": {"r²SCAN": 5.2, "HSE06": 5.1, "DD-PBE0": 5.3, "HISS": 5.9, "HSE06, relaxed": 5.0}, "range_in_decades": 0.9}}}], "barriers_of_the_other_hops_that_were_found,_in_r²SCAN_at_the_lower_cutoff_eV": [0.87, 1.2, 1.62, 2.01]}, {"charge": "0", "start": {"it_is": "a peroxide ion", "bonds": ["O–O at 1.491 Å"], "its_anions": [{"atom": "O", "its_metals_(and_how_many_O_each_has)": "Zn at 1.90 Å (4 O), Zn at 1.97 Å (4 O)", "Bader_charge_e": -0.7}, {"atom": "O", "its_metals_(and_how_many_O_each_has)": "Zn at 2.07 Å (4 O), Zn at 2.08 Å (4 O)", "Bader_charge_e": -0.71}]}, "other_charges'_lowest_forms,_with_electrons_at_the_conduction_edge": {"−1": {"away_Å": 2.5, "over_this_start,_with_that_move_but_no_barrier_eV": {"HSE06, relaxed": -0.5}}, "−2": {"away_Å": 2.5, "over_this_start,_with_that_move_but_no_barrier_eV": {"r²SCAN": -1.77, "HSE06": -2.24, "DD-PBE0": -3.17, "HISS": -3.14, "HSE06, relaxed": -2.26}}}, "search": "36 relaxations at neighbouring places, 18 NEBs and 20 saddles, some of which may be the same", "hops": [{"hop": "the O–O bond passes to another pair of O", "saddles_on_the_way": 2, "film's_change": {"furthest_move": "O by 1.25 Å", "move_over_0.5_Å": "2 O and 1 Zn", "bonds_broken": "1 Zn–O", "bonds_made": "2 Zn–O"}, "saddle": {"its_unstable_mode_moves_most": "O", "bonds": ["O–O at 1.921 Å", "O–O at 2.053 Å"], "its_anions": [{"atom": "O", "its_metals_(and_how_many_O_each_has)": "Zn at 1.93 Å (4 O), Zn at 2.02 Å (4 O), Ga at 2.04 Å (5 O)", "Bader_charge_e": -0.97}, {"atom": "O", "its_metals_(and_how_many_O_each_has)": "Zn at 1.85 Å (4 O), Zn at 1.95 Å (4 O), Zn at 1.98 Å (5 O)", "Bader_charge_e": -1.03}, {"atom": "O", "its_metals_(and_how_many_O_each_has)": "Ga at 1.94 Å (5 O), Zn at 2.10 Å (5 O), Zn at 2.13 Å (4 O)", "Bader_charge_e": -0.77}], "moving_O's_metals": "Ga at 1.94 Å (5 O), Zn at 2.10 Å (5 O), Zn at 2.13 Å (4 O)", "atoms_within_3.5_Å_of_the_moving_O_xyz": "O 0.00 0.00 0.00; O 1.62 -0.30 -0.99; Ga 1.62 0.75 0.75; O -1.66 0.44 1.13; Zn -1.50 1.33 -0.63; Zn -0.52 -2.06 -0.06; Zn 0.81 -0.98 -2.61; O 0.93 1.85 2.08; Zn -0.98 1.82 2.17; O -0.26 -2.41 -1.92; O 2.64 -0.64 1.49; Zn 2.50 -1.91 -0.14; O 1.08 -2.98 0.77; O -2.32 -2.26 0.54; Zn -2.47 -1.00 2.17; O -1.33 3.16 0.23; O -0.01 -1.48 3.14", "imaginary_wavenumber_cm⁻¹": 204}, "end": {"it_is": "a peroxide ion", "bonds": ["O–O at 1.522 Å"], "its_anions": [{"atom": "O", "its_metals_(and_how_many_O_each_has)": "Ga at 1.91 Å (4 O), Zn at 2.13 Å (4 O), Zn at 2.38 Å (4 O)", "Bader_charge_e": -0.75}, {"atom": "O", "its_metals_(and_how_many_O_each_has)": "Zn at 1.96 Å (4 O), Zn at 2.08 Å (4 O)", "Bader_charge_e": -0.69}]}, "end_over_the_start_eV": {"r²SCAN": 0.1, "HSE06": 0.08, "DD-PBE0": 0.04, "HISS": -0.07, "HSE06, relaxed": 0.08}, "barrier_eV": {"r²SCAN": 0.58, "HSE06": 1.04, "DD-PBE0": 1.11, "HISS": 1.31, "HSE06, relaxed": 1.03}, "barrier's_range_across_methods": {"eV": 0.73, "percent_of_their_mean": 72}, "zero-point_change_eV": -0.01, "rates": {"100 °C": {"prefactor_THz": 3.4, "log10_of_the_rate_per_second": {"r²SCAN": 4.7, "HSE06": -1.5, "DD-PBE0": -2.5, "HISS": -5.2, "HSE06, relaxed": -1.3}, "range_in_decades": 9.9}, "250 °C": {"prefactor_THz": 3.2, "log10_of_the_rate_per_second": {"r²SCAN": 6.9, "HSE06": 2.5, "DD-PBE0": 1.8, "HISS": -0.1, "HSE06, relaxed": 2.6}, "range_in_decades": 7.1}, "400 °C": {"prefactor_THz": 3.2, "log10_of_the_rate_per_second": {"r²SCAN": 8.2, "HSE06": 4.7, "DD-PBE0": 4.2, "HISS": 2.7, "HSE06, relaxed": 4.8}, "range_in_decades": 5.5}}}], "barriers_of_the_other_hops_that_were_found,_in_r²SCAN_at_the_lower_cutoff_eV": [0.67, 1.12, 1.35], "notes": ["In r²SCAN, HSE06, DD-PBE0, HISS and relaxed HSE06, another charge's lowest form lies under the top of every hop that was found, so it may sooner change its charge in a film that has free electrons. Doing so in place may take more."]}], "note_on_the_runs": "A run of rough relaxations has up to four, with the time of all and the steps of the longest.", "run_times": ["rough r²SCAN relaxations of a search, in our DFT code, 15 runs (151 atoms): 301 to 1,028 s each on 4 vCPUs (AMD EPYC, Intel Xeon).", "rough r²SCAN bands, with their saddles and descents, in our DFT code, 39 runs (151 atoms): 127 to 7,420 s each on 4 vCPUs (AMD EPYC, AMD EPYC 9755, Intel Xeon).", "r²SCAN saddle search and single point, in our DFT code, 3 runs (151 atoms): 204 to 519 s each on 8 vCPUs (AMD EPYC 9755).", "single points in HSE06, DD-PBE0, HISS, with the search for lower states, in our DFT code, 6 runs (151 atoms): 556 to 1,027 s each on 16 vCPUs (AMD EPYC, AMD EPYC 9755, Intel Xeon 6975P-C).", "HSE06 saddle search and single point, in our DFT code, 2 runs (151 atoms): 613 to 1,104 s each on 16 vCPUs (AMD EPYC, Intel Xeon).", "r²SCAN relaxation and single point, in our DFT code, 3 runs (151 atoms): 158 to 212 s each on 8 vCPUs (AMD EPYC 9755, Intel Xeon 6975P-C).", "HSE06 relaxation and single point, in our DFT code, 3 runs (151 atoms): 487 to 871 s each on 16 vCPUs (AMD EPYC, Intel Xeon).", "the whole cell's rough r²SCAN force constants, by finite differences, in our DFT code, 5 runs (151 atoms): 7,895 to 14,527 s each on 4 vCPUs (AMD EPYC, AMD EPYC 9755, Intel Xeon).", "HSE06 saddle search and single point, in our DFT code (151 atoms): 22 s on one H100.", "the whole cell's rough r²SCAN force constants, by finite differences, in our DFT code (151 atoms): 128 s on one H100.", "single points in r²SCAN, HSE06, DD-PBE0, HISS, with the search for lower states, in our DFT code, 2 runs (151 atoms): 40 to 48 s each on one H100."]}